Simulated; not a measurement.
{"series": "Ordered monolayers: R–PO(OH)₂ → RPO₃H* + ½ H₂; bare Ag(111); 3.97 molecules per nm²", "what_changes": "the tail", "about": "These values are gathered from the members' own records, and the series may have further members that aren't given here. A pair of members is compared in the methods that have both. The methods disagree on it if two put it in opposite orders, each by more than any stated margin, and it's otherwise too close to tell if one is within that margin. Signs are counted likewise. A percentage is null where the mean size is within the margin. Agreement between methods doesn't show that they're right.", "quantities": [{"quantity": "the energy of the equation, per molecule, in eV", "methods_and_checks": ["Plane-wave PAW DFT in VASP 6.6.1, at 0 K with no vibrations. rev-vdW-DF2 relaxed the structures, and r²SCAN+rVV10, optB88-vdW and BEEF-vdW are single points on those. These calculations missed our marks against measured monolayers, as their changes of work function are off by 69 to 87%, mostly too negative, and their energies are unchecked. A second, harder search of 55 random layers found a packing over 0.1 eV lower for 3 of them, by up to 0.3 eV (16%). It moved their changes of work function, which depend strongly on the packing, by about 0.14 eV (12%) on average, and by up to 1.6 eV."], "members": [{"member": "R = ethyl", "rev-vdW-DF2": -1.24, "r²SCAN+rVV10": -1.52, "optB88-vdW": -1.44, "BEEF-vdW": -0.87}, {"member": "R = butyl", "rev-vdW-DF2": -1.39, "r²SCAN+rVV10": -1.67, "optB88-vdW": -1.66, "BEEF-vdW": -1.01}, {"member": "R = pentafluorophenyl", "rev-vdW-DF2": -1.48, "r²SCAN+rVV10": -1.85, "optB88-vdW": -1.84, "BEEF-vdW": -1.13}, {"member": "R = phenyl", "rev-vdW-DF2": -1.42, "r²SCAN+rVV10": -1.71, "optB88-vdW": -1.7, "BEEF-vdW": -0.98}, {"member": "R = benzyl", "rev-vdW-DF2": -1.46, "r²SCAN+rVV10": -1.76, "optB88-vdW": -1.77, "BEEF-vdW": -0.99}, {"member": "R = octyl", "rev-vdW-DF2": -1.7, "r²SCAN+rVV10": -2.0, "optB88-vdW": -2.12, "BEEF-vdW": -1.23}, {"member": "R = 11-aminoundecyl", "rev-vdW-DF2": -2.05, "r²SCAN+rVV10": -2.35, "optB88-vdW": -2.6, "BEEF-vdW": -1.51}, {"member": "R = 11-hydroxyundecyl", "rev-vdW-DF2": -2.03, "r²SCAN+rVV10": -2.34, "optB88-vdW": -2.57, "BEEF-vdW": -1.48}, {"member": "R = undec-10-enyl", "rev-vdW-DF2": -1.93, "r²SCAN+rVV10": -2.22, "optB88-vdW": -2.43, "BEEF-vdW": -1.43}, {"member": "R = undecyl", "rev-vdW-DF2": -1.95, "r²SCAN+rVV10": -2.24, "optB88-vdW": -2.47, "BEEF-vdW": -1.46}, {"member": "R = 12,12,12-trifluorododecyl", "rev-vdW-DF2": -2.09, "r²SCAN+rVV10": -2.42, "optB88-vdW": -2.68, "BEEF-vdW": -1.6}, {"member": "R = biphenyl-4-yl", "rev-vdW-DF2": -1.72, "r²SCAN+rVV10": -2.05, "optB88-vdW": -2.13, "BEEF-vdW": -1.13}, {"member": "R = dodecyl", "rev-vdW-DF2": -2.05, "r²SCAN+rVV10": -2.34, "optB88-vdW": -2.6, "BEEF-vdW": -1.53}, {"member": "R = octadecyl", "rev-vdW-DF2": -2.52, "r²SCAN+rVV10": -2.85, "optB88-vdW": -3.31, "BEEF-vdW": -1.76}], "agreement": {"margin": 0.1, "all methods": {"on_each_member's_sign": {"agree": 14, "disagree": 0}, "on_each_pair's_order": {"agree": 69, "disagree": 0, "too_close_to_tell": 22}}, "r²SCAN+rVV10 against rev-vdW-DF2": {"on_each_member's_sign": {"agree": 14, "disagree": 0}, "on_each_pair's_order": {"agree": 73, "disagree": 0, "too_close_to_tell": 18}, "mean_difference": -0.306, "mean_absolute_difference_as_percent_of_the_mean_size": 17.1, "mean_absolute_difference_in_changes_between_members_as_percent_of_their_mean_size": 6.6}, "optB88-vdW against rev-vdW-DF2": {"on_each_member's_sign": {"agree": 14, "disagree": 0}, "on_each_pair's_order": {"agree": 73, "disagree": 0, "too_close_to_tell": 18}, "mean_difference": -0.449, "mean_absolute_difference_as_percent_of_the_mean_size": 25.1, "mean_absolute_difference_in_changes_between_members_as_percent_of_their_mean_size": 43.9}, "BEEF-vdW against rev-vdW-DF2": {"on_each_member's_sign": {"agree": 14, "disagree": 0}, "on_each_pair's_order": {"agree": 69, "disagree": 0, "too_close_to_tell": 22}, "mean_difference": 0.494, "mean_absolute_difference_as_percent_of_the_mean_size": 27.6, "mean_absolute_difference_in_changes_between_members_as_percent_of_their_mean_size": 27.3}}}, {"quantity": "the change of work function, in eV", "methods_and_checks": ["Plane-wave PAW DFT in VASP 6.6.1, at 0 K with no vibrations. rev-vdW-DF2 relaxed the structures, and r²SCAN+rVV10, optB88-vdW and BEEF-vdW are single points on those. These calculations missed our marks against measured monolayers, as their changes of work function are off by 69 to 87%, mostly too negative, and their energies are unchecked. A second, harder search of 55 random layers found a packing over 0.1 eV lower for 3 of them, by up to 0.3 eV (16%). It moved their changes of work function, which depend strongly on the packing, by about 0.14 eV (12%) on average, and by up to 1.6 eV."], "members": [{"member": "R = ethyl", "rev-vdW-DF2": -0.65, "r²SCAN+rVV10": -0.59, "optB88-vdW": -0.62, "BEEF-vdW": -0.43}, {"member": "R = butyl", "rev-vdW-DF2": -0.6, "r²SCAN+rVV10": -0.54, "optB88-vdW": -0.57, "BEEF-vdW": -0.39}, {"member": "R = pentafluorophenyl", "rev-vdW-DF2": 0.84, "r²SCAN+rVV10": 0.87, "optB88-vdW": 0.89, "BEEF-vdW": 1.09}, {"member": "R = phenyl", "rev-vdW-DF2": -0.67, "r²SCAN+rVV10": -0.62, "optB88-vdW": -0.62, "BEEF-vdW": -0.46}, {"member": "R = benzyl", "rev-vdW-DF2": -0.48, "r²SCAN+rVV10": -0.43, "optB88-vdW": -0.46, "BEEF-vdW": -0.27}, {"member": "R = octyl", "rev-vdW-DF2": -0.55, "r²SCAN+rVV10": -0.5, "optB88-vdW": -0.52, "BEEF-vdW": -0.36}, {"member": "R = 11-aminoundecyl", "rev-vdW-DF2": -1.09, "r²SCAN+rVV10": -1.05, "optB88-vdW": -1.05, "BEEF-vdW": -0.87}, {"member": "R = 11-hydroxyundecyl", "rev-vdW-DF2": 0.14, "r²SCAN+rVV10": 0.19, "optB88-vdW": 0.17, "BEEF-vdW": 0.33}, {"member": "R = undec-10-enyl", "rev-vdW-DF2": -0.24, "r²SCAN+rVV10": -0.17, "optB88-vdW": -0.22, "BEEF-vdW": -0.04}, {"member": "R = undecyl", "rev-vdW-DF2": -0.5, "r²SCAN+rVV10": -0.45, "optB88-vdW": -0.47, "BEEF-vdW": -0.3}, {"member": "R = 12,12,12-trifluorododecyl", "rev-vdW-DF2": 0.63, "r²SCAN+rVV10": 0.69, "optB88-vdW": 0.66, "BEEF-vdW": 0.83}, {"member": "R = biphenyl-4-yl", "rev-vdW-DF2": -0.66, "r²SCAN+rVV10": -0.62, "optB88-vdW": -0.63, "BEEF-vdW": -0.45}, {"member": "R = dodecyl", "rev-vdW-DF2": -0.55, "r²SCAN+rVV10": -0.5, "optB88-vdW": -0.52, "BEEF-vdW": -0.35}, {"member": "R = octadecyl", "rev-vdW-DF2": -0.61, "r²SCAN+rVV10": -0.56, "optB88-vdW": -0.57, "BEEF-vdW": -0.41}], "agreement": {"margin": 0.3, "all methods": {"on_each_member's_sign": {"agree": 10, "disagree": 0, "too_close_to_tell": 4}, "on_each_pair's_order": {"agree": 50, "disagree": 0, "too_close_to_tell": 41}}, "r²SCAN+rVV10 against rev-vdW-DF2": {"on_each_member's_sign": {"agree": 12, "disagree": 0, "too_close_to_tell": 2}, "on_each_pair's_order": {"agree": 52, "disagree": 0, "too_close_to_tell": 39}, "mean_difference": 0.0507, "mean_absolute_difference_as_percent_of_the_mean_size": 8.6, "mean_absolute_difference_in_changes_between_members_as_percent_of_their_mean_size": 2.0}, "optB88-vdW against rev-vdW-DF2": {"on_each_member's_sign": {"agree": 12, "disagree": 0, "too_close_to_tell": 2}, "on_each_pair's_order": {"agree": 50, "disagree": 0, "too_close_to_tell": 41}, "mean_difference": 0.0329, "mean_absolute_difference_as_percent_of_the_mean_size": 5.6, "mean_absolute_difference_in_changes_between_members_as_percent_of_their_mean_size": 1.7}, "BEEF-vdW against rev-vdW-DF2": {"on_each_member's_sign": {"agree": 10, "disagree": 0, "too_close_to_tell": 4}, "on_each_pair's_order": {"agree": 52, "disagree": 0, "too_close_to_tell": 39}, "mean_difference": 0.208, "mean_absolute_difference_as_percent_of_the_mean_size": 35.4, "mean_absolute_difference_in_changes_between_members_as_percent_of_their_mean_size": 2.9}}}]}